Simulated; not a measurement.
{"film": "amorphous InGaZnO₄", "defect": "an oxygen vacancy", "series": "Oxygen vacancies in amorphous InGaZnO₄, from site to site", "method": "Plane-wave PAW DFT in our DFT code, at the one k-point (¼, ¼, ¼) and at the film's own fixed lattice. r²SCAN found the structures, with the middle of a smooth cutoff at 330 eV in the searches and then at 540 eV. HSE06, DD-PBE0 and HISS are single points at those structures, at 510 eV. DD-PBE0 has 1/ε∞ = 0.276 of exact exchange, by the film's calculated ε∞, and HISS is a double range-separated hybrid. An even number of electrons was relaxed without spin, and then tested for a lower magnetic state in r²SCAN, but in the hybrids only at saddles with a narrow gap. \"HSE06, relaxed\" is no single point, but has each structure converged again in HSE06. At each charge DFT relaxed starting structures about the site, and for a full shell that stayed there a learned potential proposed more. The lowest form at the site was taken, which needn't be the lowest in the cell. Where hops were searched, it then settled, step by step, into any lower minimum that it reaches with its electrons kept, either over less than 0.2 eV or, if that minimum is no hop away, by a way no higher than its lowest hop. Values are for the settled form unless they say otherwise. A vacancy lies at that O site of the perfect film which is left over when all O are matched to those by the least movement, so it can move while trapped electrons stay on some of the same metals. An ionised one often settles at another site, and its main level then includes that move. Annealing, which wasn't done, would let an ionised one find lower sites and the glass close up further about it, and so raise its levels. A hop moves an O or H by over 1.5 Å to another site, or changes what an H is bonded to. It keeps any trapped electrons at every minimum and saddle on its way, and in r²SCAN has a barrier back of at least 0.15 eV. Its barrier is r²SCAN's highest saddle over the start, with no zero-point energy or correction for images. Where it has several, those within 0.1 eV of that one were tested too, and some lower ones, as where its prefactor is large. Its rate adds the waiting time over any of them that lengthens the wait by a quarter or more in some method. An untested one may still be the slowest. A rate is along that one way, and counts no time in any minimum but the start. A hop's end may fall further. A single hop may be undone, so these aren't the activation energies of diffusion. Climbing-image nudged elastic bands (NEBs) ran towards the likeliest neighbouring minima. A saddle was sought at each hump, and any that converged was relaxed down both sides, until saddles, or NEBs with no hump, joined the two ends, or a few rounds had run. The lowest hops found are given, with each sort of end in turn. Rates are from harmonic transition-state theory with quantum modes and no thermal expansion, times Skodje and Truhlar's tunnelling factor for a parabolic barrier. A prefactor is one saddle's rate divided by exp(−barrier/kT), so it includes the zero-point energy, which the barrier leaves out. Every method's rate has r²SCAN's prefactor, in which any other mode within 15 cm⁻¹ of zero counts as 15. The modes are the whole cell's, at the lower cutoff. Structures and charges are r²SCAN's. In, Ga and Zn count as bonded to O within 2.65, 2.35 and 2.5 Å, and to H within 2.45, 2.2 and 2.25. A bond to O is broken or made if it passes that by 0.15 Å on both sides. Coordinates are in Å from the O, the vacant site, the H or the middle of two H.", "film's_making": "The film is modelled by 8 cubic, periodic and stoichiometric cells of 168 atoms, with no surface and no hydrogen of their own. A learned potential cooled each from a melt, at 10 K/ps from 1,900 to 700 K, at no pressure. r²SCAN relaxed the cells to zero pressure, though a cube keeps a shear stress of about 1 GPa, and aged them: it put a vacancy (neutral, and +2) or a proton at each O, or a hydride beside each metal atom, relaxed, undid that and relaxed again, and kept any form that was over 0.04 eV lower with no O–O or metal–metal bond. A wider search can still find lower ones. A sputtered or ALD film isn't made so, and its structure may differ.", "known_errors": "At 34 sites r²SCAN's search was repeated with twice the effort and another seed. Of their 50 lowest barriers, 37 stayed within 0.05 eV. The rest moved by a median of 24%, and three several-fold, mostly as the defect began in another form. At the full cutoff and with opposite finite differences, 12 hops' r²SCAN prefactors moved by 0.08 of a decade (root mean square; 20%), but the harmonic approximation itself wasn't tested. Converged again in cells eight times as large, in r²SCAN at the lower cutoff, 61 barriers moved by 0.10 eV (root mean square; 12% of their mean), and most where the defect rearranges the film widely. Nine more had saddles whose filled level lay over r²SCAN's conduction edge or within 0.3 eV of it, and at least four of those ionised. Even with their electrons kept at the defect, the nine fell by 25% on average (17% in HSE06 at those structures), and two by over 75%. At the same structures, 31 r²SCAN barriers differed in VASP by 0.05 eV (root mean square; 6%). Against the RPA at the same structures, 36 barriers of defects with H were on average 12% lower in r²SCAN, and 7 to 8% in HSE06 and DD-PBE0, while HISS's scattered by 12%. For 24 of bare vacancies, the root mean square difference was 5% in HSE06 and DD-PBE0, 10% in r²SCAN and 14% in HISS. ", "lab_check": "We found no measured barrier or rate that is known to be this defect's, so these values are unchecked. Models of films' anneals and transistors' drift that were built on like calculations have missed their tests against measurements.", "cell": {"atoms": "In24 Ga24 Zn24 O96", "side_Å": 12.92, "film's_density_g/cm³": 5.84}, "site": "cell 3, site 110 (In2Zn), an O that was chosen at random, apart from its cell's others", "charges": [{"charge": "+2", "start": {"vacant_O_site_in_the_perfect_film": {"its_metals_(and_how_many_O_each_has)": "Zn at 1.96 Å (4 O), In at 2.03 Å (5 O), In at 2.08 Å (5 O)", "Bader_charge_e": -1.25, "electron's_potential_energy_over_the_mean_at_O_eV": 0.21}}, "search": "13 relaxations at neighbouring places, 27 NEBs and 23 saddles", "hops": [{"hop": "the vacancy moves", "saddles_on_the_way": 4, "at_the_highest": "a rearrangement on the way", "film's_change": {"furthest_move": "O by 1.76 Å", "move_over_0.5_Å": "7 O and 1 Zn", "bonds_broken": "3 In–O, 1 Ga–O and 2 Zn–O", "bonds_made": "4 In–O, 1 Ga–O and 6 Zn–O"}, "saddle": {"its_unstable_mode_moves_most": "O", "moving_O's_metals": "In at 2.02 Å (4 O), In at 2.07 Å (6 O)", "atoms_within_3.5_Å_of_the_moving_O_xyz": "O 0.00 0.00 0.00; In -0.59 1.72 -0.89; In 1.99 -0.01 0.58; Zn -1.47 -0.02 2.48; O 2.14 -1.90 -0.55; In 0.77 -2.06 -2.07; O 1.90 -1.55 2.07; O 2.59 1.93 -0.45; O 2.14 1.39 2.21; O 0.12 1.83 -2.83; O 0.07 3.38 0.21; O -2.62 2.00 -0.79; Zn 1.09 -3.16 0.73; O -0.83 -1.76 2.90", "imaginary_wavenumber_cm⁻¹": 123}, "end": {"metals_about_the_emptied_site": "In3Ga"}, "end_over_the_start_eV": {"r²SCAN": 0.42, "HSE06": 0.49, "DD-PBE0": 0.51, "HISS": 0.69, "HSE06, relaxed": 0.49}, "barrier_eV": {"r²SCAN": 0.67, "HSE06": 0.71, "DD-PBE0": 0.74, "HISS": 0.93, "HSE06, relaxed": 0.71}, "barrier's_range_across_methods": {"eV": 0.26, "percent_of_their_mean": 35}, "zero-point_change_eV": -0.08, "rates": {"100 °C": {"prefactor_THz": 18.0, "log10_of_the_rate_per_second": {"r²SCAN": 4.2, "HSE06": 3.7, "DD-PBE0": 3.3, "HISS": 0.7, "HSE06, relaxed": 3.7}, "range_in_decades": 3.5}, "250 °C": {"prefactor_THz": 13.0, "log10_of_the_rate_per_second": {"r²SCAN": 6.7, "HSE06": 6.3, "DD-PBE0": 6.0, "HISS": 4.1, "HSE06, relaxed": 6.3}, "range_in_decades": 2.5}, "400 °C": {"prefactor_THz": 11.0, "log10_of_the_rate_per_second": {"r²SCAN": 8.0, "HSE06": 7.7, "DD-PBE0": 7.5, "HISS": 6.1, "HSE06, relaxed": 7.7}, "range_in_decades": 2.0}}}, {"hop": "the vacancy moves", "saddles_on_the_way": 3, "film's_change": {"furthest_move": "O by 2.42 Å", "move_over_0.5_Å": "7 O and 1 Zn", "bonds_broken": "3 In–O, 2 Ga–O and 1 Zn–O", "bonds_made": "3 In–O and 5 Zn–O"}, "saddle": {"its_unstable_mode_moves_most": "O", "moving_O's_metals": "In at 1.96 Å (5 O), In at 1.98 Å (4 O)", "atoms_within_3.5_Å_of_the_moving_O_xyz": "O 0.00 0.00 0.00; In 1.53 -0.91 0.82; In 0.05 1.69 -1.03; O -2.32 -1.69 -0.20; O -1.60 1.26 -2.22; O 1.59 -2.69 -0.39; O 0.98 3.07 0.12; Ga -2.95 -0.64 1.15; Ga 1.28 -2.10 -2.13; O -3.09 1.02 0.38; O 0.59 -2.40 2.18; O 3.35 -0.12 -0.22", "imaginary_wavenumber_cm⁻¹": 127}, "end": {"metals_about_the_emptied_site": "In2Ga"}, "end_over_the_start_eV": {"r²SCAN": 0.39, "HSE06": 0.4, "DD-PBE0": 0.41, "HISS": 0.45, "HSE06, relaxed": 0.4}, "barrier_eV": {"r²SCAN": 1.17, "HSE06": 1.16, "DD-PBE0": 1.18, "HISS": 1.29, "HSE06, relaxed": 1.16}, "barrier's_range_across_methods": {"eV": 0.13, "percent_of_their_mean": 11}, "zero-point_change_eV": -0.05, "rates": {"100 °C": {"prefactor_THz": 14.0, "log10_of_the_rate_per_second": {"r²SCAN": -2.6, "HSE06": -2.5, "DD-PBE0": -2.8, "HISS": -4.3, "HSE06, relaxed": -2.6}, "range_in_decades": 1.8}, "250 °C": {"prefactor_THz": 11.0, "log10_of_the_rate_per_second": {"r²SCAN": 1.8, "HSE06": 1.9, "DD-PBE0": 1.7, "HISS": 0.6, "HSE06, relaxed": 1.9}, "range_in_decades": 1.3}, "400 °C": {"prefactor_THz": 10.0, "log10_of_the_rate_per_second": {"r²SCAN": 4.3, "HSE06": 4.3, "DD-PBE0": 4.2, "HISS": 3.3, "HSE06, relaxed": 4.3}, "range_in_decades": 1.0}}}, {"hop": "the vacancy moves", "saddles_on_the_way": 5, "film's_change": {"furthest_move": "O by 3.27 Å", "move_over_0.5_Å": "9 O, 2 Ga and 1 In", "bonds_broken": "4 In–O, 3 Ga–O and 1 Zn–O", "bonds_made": "5 In–O, 3 Ga–O and 6 Zn–O"}, "saddle": {"its_unstable_mode_moves_most": "O", "moving_O's_metals": "Ga at 1.96 Å (4 O), In at 2.16 Å (4 O), In at 2.65 Å (5 O)", "atoms_within_3.5_Å_of_the_moving_O_xyz": "O 0.00 0.00 0.00; Ga -0.98 -1.64 -0.40; In 1.71 1.14 0.68; Ga -1.45 0.81 1.94; In 1.26 0.07 -2.33; O -2.37 -0.69 -1.17; O 2.39 1.34 -1.25; O 2.14 -0.11 2.21; O -1.04 -2.68 1.16; O -1.02 -0.45 3.11; O -3.09 0.78 1.23; O -0.70 -2.91 -1.73", "imaginary_wavenumber_cm⁻¹": 188}, "end": {"metals_about_the_emptied_site": "In2Ga"}, "end_over_the_start_eV": {"r²SCAN": -0.01, "HSE06": 0.19, "DD-PBE0": 0.23, "HISS": 0.46, "HSE06, relaxed": 0.19}, "barrier_eV": {"r²SCAN": 1.26, "HSE06": 1.34, "DD-PBE0": 1.39, "HISS": 1.57, "HSE06, relaxed": 1.33}, "barrier's_range_across_methods": {"eV": 0.31, "percent_of_their_mean": 23}, "zero-point_change_eV": -0.11, "rates": {"100 °C": {"prefactor_THz": 430.0, "log10_of_the_rate_per_second": {"r²SCAN": -2.4, "HSE06": -3.5, "DD-PBE0": -4.1, "HISS": -6.6, "HSE06, relaxed": -3.4}, "range_in_decades": 4.2}, "250 °C": {"prefactor_THz": 280.0, "log10_of_the_rate_per_second": {"r²SCAN": 2.3, "HSE06": 1.5, "DD-PBE0": 1.1, "HISS": -0.7, "HSE06, relaxed": 1.6}, "range_in_decades": 3.0}, "400 °C": {"prefactor_THz": 230.0, "log10_of_the_rate_per_second": {"r²SCAN": 4.9, "HSE06": 4.3, "DD-PBE0": 4.0, "HISS": 2.6, "HSE06, relaxed": 4.4}, "range_in_decades": 2.3}}}]}, {"charge": "0", "start": {"vacant_O_site_in_the_perfect_film": {"its_metals_(and_how_many_O_each_has)": "Zn at 1.96 Å (4 O), In at 2.03 Å (5 O), In at 2.08 Å (5 O)", "Bader_charge_e": -1.25, "electron's_potential_energy_over_the_mean_at_O_eV": 0.21}, "trapped_electrons": {"of_the_highest_filled_level": "In with 4 O has 24% (and gains 0.71 e), In with 4 O has 15% (and gains 0.41 e)", "closest_of_those_metals": "In–In at 2.81 Å, against 3.21 in the perfect film"}}, "search": "14 relaxations at neighbouring places, 20 NEBs and 19 saddles", "ionising": "It can give electrons to the conduction band. In r²SCAN the lowest such way found has its top 1.14 eV over the start. That is only an upper bound, and has no rate, since the band lies well over its true edge at this k-point. That way is lower than any hop that was found at this charge, so in r²SCAN it would probably ionise first.", "hops": [{"hop": "the vacancy moves", "saddles_on_the_way": 1, "film's_change": {"furthest_move": "O by 2.96 Å", "move_over_0.5_Å": "2 O and 2 Zn", "bonds_broken": "1 In–O and 2 Ga–O", "bonds_made": "2 In–O and 1 Ga–O"}, "saddle": {"its_unstable_mode_moves_most": "O", "moving_O's_metals": "Zn at 2.00 Å (3 O), Ga at 2.05 Å (4 O), In at 2.20 Å (5 O), In at 2.53 Å (5 O)", "atoms_within_3.5_Å_of_the_moving_O_xyz": "O 0.00 0.00 0.00; Zn 1.82 0.82 -0.20; Ga -1.11 1.72 0.04; In -0.25 -2.16 -0.35; In -0.01 0.47 -2.49; O 0.64 -1.68 -2.27; O -1.33 1.88 1.85; O 1.84 1.87 1.37; O -2.61 1.36 -0.87; In -0.32 -1.20 2.88; Ga 0.38 2.10 2.50; O -0.28 3.39 -0.13; O -0.54 -3.02 1.66", "imaginary_wavenumber_cm⁻¹": 181}, "end": {"trapped_electrons": {"of_the_highest_filled_level": "In with 4 O has 22% (and gains 0.75 e), Ga with 3 O has 11% (and gains 0.34 e)", "closest_of_those_metals": "In–Ga at 2.82 Å, against 3.26 in the perfect film"}, "metals_about_the_emptied_site": "In2GaZn"}, "end_over_the_start_eV": {"r²SCAN": 0.43, "HSE06": 0.42, "DD-PBE0": 0.45, "HISS": 0.57, "HSE06, relaxed": 0.42}, "barrier_eV": {"r²SCAN": 1.56, "HSE06": 1.78, "DD-PBE0": 1.93, "HISS": 2.35, "HSE06, relaxed": 1.8}, "barrier's_range_across_methods": {"eV": 0.8, "percent_of_their_mean": 42}, "zero-point_change_eV": -0.12, "rates": {"100 °C": {"prefactor_THz": 2400.0, "log10_of_the_rate_per_second": {"DD-PBE0": -10.7, "HISS": -16.4}, "range_in_decades": 5.7}, "250 °C": {"prefactor_THz": 1500.0, "log10_of_the_rate_per_second": {"DD-PBE0": -3.4, "HISS": -7.5}, "range_in_decades": 4.1}, "400 °C": {"prefactor_THz": 1300.0, "log10_of_the_rate_per_second": {"DD-PBE0": 0.7, "HISS": -2.5}, "range_in_decades": 3.2}}, "notes": ["At the saddle, in r²SCAN, HSE06 and relaxed HSE06, the highest filled level lies over the conduction edge or within 0.3 eV of it, so in a larger cell the band may take its electrons.", "Its prefactor is unusually large, as the modes are much softer at the saddle. The harmonic rate may be too high."]}]}], "note_on_the_runs": "A run of rough relaxations has up to four, with the time of all and the steps of the longest.", "run_times": ["rough r²SCAN relaxations of a search, in our DFT code, 8 runs (167 atoms): 97 to 321 s each on 8 vCPUs (AMD EPYC).", "rough r²SCAN bands, with their saddles and descents, in our DFT code, 47 runs (167 atoms): 110 to 1,421 s each on 8 vCPUs (AMD EPYC, Intel Xeon).", "r²SCAN saddle search and single point, in our DFT code, 5 runs (167 atoms): 279 to 481 s each on 8 vCPUs (AMD EPYC).", "single points in HSE06, DD-PBE0, HISS, with the search for lower states, in our DFT code, 8 runs (167 atoms): 36 to 109 s each on one H200.", "HSE06 saddle search and single point, in our DFT code, 4 runs (167 atoms): 26 to 39 s each on one H200.", "r²SCAN relaxation and single point, in our DFT code, 4 runs (167 atoms): 214 to 276 s each on 8 vCPUs (AMD EPYC).", "HSE06 relaxation and single point, in our DFT code, 4 runs (167 atoms): 21 to 37 s each on one H200.", "the whole cell's rough r²SCAN force constants, by finite differences, in our DFT code, 6 runs (167 atoms): 157 to 172 s each on one H200."]}